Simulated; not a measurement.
{"formula": "CuRuF7", "space_group": "Imma", "property": "effective masses", "method": {"name": "r²SCAN without spin–orbit coupling or phonons, as the bare bands' conductivity masses, averaged over each edge's carriers at 300 K", "program": "The DFT code and BoltzTraP2 26.3.1", "known_error": "We have no test on magnets or on bands as narrow as its electrons' and holes', whose masses depend strongly on the functional, and whose real carriers often hop as small polarons."}, "notes": ["A carrier's mass is the harmonic mean over directions.", "The distance to the next band is the least at one k-point, among the states within 0.1 eV of the edge.", "The masses are averaged over magnetic domains.", "The moments are held in their order, which a real crystal may have lost at 300 K. Another order, even of nearly the same energy, can halve or double a heavy mass.", "Coordinates of k are in the reciprocal axes of the conventional cell.", "The remaining notes are on the crystal's structure and ground state.", "r²SCAN can choose the wrong magnetic order, or give one to a crystal that really has none."], "caution": "Some of these results are doubtful; see the notes after them.", "structure": {"cell": {"a": 7.013, "b": 11.051, "c": 6.851}, "sites": [["Cu", "4c", 0.25, 0.25, 0.25], ["Ru", "4a", 0, 0, 0], ["F", "4e", 0, 0.25, 0.3334], ["F", "8h", 0, 0.0315, 0.7361], ["F", "16j", 0.1894, 0.1193, 0.0385]], "relaxed_in": "r²SCAN", "starting_structure": "a guess, made by putting other elements into another crystal's structure, and relaxing or resizing it with learned potentials"}, "values": {"electron_mass_mₑ": 19, "electron_masses_by_direction_mₑ": {"along b": 12, "along a": 27, "along c": 29}, "electron_density_of_states_mass_mₑ": 11, "effective_density_of_conduction_states_at_300_K_per_cm3": 9.8e+20, "conduction_bottom_at": "zone-boundary point k = (0.5, 0, 0.5)", "distance_to_the_next_conduction_band_of_its_spin_eV": 0.2, "hole_mass_mₑ": 4.9, "hole_masses_by_direction_mₑ": {"along b": 2.9, "along a": 7.1, "along c": 7.6}, "hole_density_of_states_mass_mₑ": 12, "effective_density_of_valence_states_at_300_K_per_cm3": 1.1e+21, "valence_top_at": "zone-boundary point k = (0, 1, 0)", "distance_to_the_next_valence_band_of_its_spin_eV": 0.47}, "ground_state": {"method": "r²SCAN", "program": "dft", "energy_above_hull_meV_per_atom": 0, "magnetic_order": "antiferromagnetic"}, "notes_on_the_results": {"notes": ["HSE06 puts the conduction bottom at zone-boundary point k = (0, 1, 0), so the electrons' masses may differ from these.", "HSE06 puts the valence top at zone-boundary point k = (0.5, 0.5, 0), so the holes' masses may differ from these.", "The gap of these bands, 1.02 eV, is well under HSE06's, 3.06, but HSE06 can overstate the gaps of such compounds, so either may be the nearer.", "The remaining notes are on the crystal's structure and ground state.", "In its magnetic order, a distortion strains the crystal by up to 0.7% and shifts atoms by up to 0.03 Å, which is averaged out in the structure that is given.", "Without a U, the gap in r²SCAN of a compound with moments on an open d shell can be several times too narrow.", "The ground state leaves out spin–orbit coupling, which is strong on Ru, and can change or remove the moments, and with them the order and any gap."]}, "run_times": {"this_property": ["r²SCAN single point with band energies, 5 runs (18 atoms, 144 k-points, spin-polarised): from 37 s (bands at 101 k-points) to 75 s (bands at 320 k-points) on 16 vCPUs (AMD EPYC), summing to 4.9 min.", "BoltzTraP2, band interpolation and Boltzmann transport (18 atoms, 10 bands, 634 irreducible k-points): 10 s on 4 vCPUs (Intel Xeon).", "Together these used 80 vCPU-minutes."]}}